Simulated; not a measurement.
{"material": "R-3m MoB₂(10-14) on P6₃mc ZnS(10-10) [4H polytype]", "family": "metals on semiconductors and insulators", "design": {"substrate": "ZnS P6_3mc", "film": "MoB2", "fit": 1}, "method": "One abrupt interface between two stoichiometric slabs in vacuum, at 0 K, with the film strained to the substrate. Indices are on the axes of each space group's standard setting. Each crystal was relaxed beforehand in r²SCAN+rVV10 in VASP. The learned potential PET-MAD ranked its faces and endings, and with D3 chose the arrangement, and but for magnetic metals and some other magnets set the film's thinning and inner displacements and each slab's far face, which DFT holds as they are. r²SCAN+rVV10 in our DFT code (PAW, 480 eV, dipole correction) relaxed up to 6 Å on each side of the interface, and the same atoms of each slab alone, for up to three pairs of endings. The values are those of the pair with the highest work of separation less the cost of its two cuts, which is the potential's less what the bare slabs gain in DFT. Band edges are those of the unstrained bulk crystals in HSE06, plus any spin–orbit shift from r²SCAN in VASP, lined up by the atoms' potentials in each slab's middle, and followed to the interface along any field there.", "check_against_measurements": {"summary": "The barriers were compared with published measurements on 249 pairs, whatever face was measured and with a pair's two barriers related by its measured gap, and were 0.45 eV off for electrons and 0.53 for holes (root mean square), with the largest misses on wide gaps. Their differences between two substrates under one metal beat predicting none, though for electrons only narrowly without the gaps of over 5 eV, but those between two metals on one substrate didn't: they were 0.44 eV off against 0.38, though 70% of those measured at 0.2 eV or more had the right sign. The works were compared with those of 62 pairs, mostly from liquid drops on ceramics or glass and then raised by 28% (the median by which the solid metals' calculated surface energies exceed their liquids' measured surface tensions), and were 0.76 J/m² too high on average, most of all on nitrides, SiC and diamond, and their differences were worse than predicting none (1.04 against 0.54 J/m²). The dipole is unchecked. Where two metals' barriers were calculated to differ by 0.65 eV or more, the measured difference was typically a third of that, so a ranking of metals is the calculation's, and may not hold in real contacts. The 25 electron barriers that were calculated at 0.6 eV or less, with 1.5 eV or more for holes, were 0.5 eV too low on average. About a fifth of the library was added after this comparison: most of its magnets, ordered alloys and semimetals, every crystal of over 24 atoms, and those with Pr, Nd or a noble gas. Eleven electron barriers with those metals, seven of them Cr's, were then 0.77 eV off, or 0.43 without Cr on BN, which was 2.2 eV too low. Three more were stopped unfinished.", "properties": {"electron barrier": {"bar": "missed, with an error in a change of substrate of 0.63 eV, against a bar of 0.40 and 1.31 for predicting no change", "least_change_taken_as_resolved": "0.65 eV"}, "hole barrier": {"bar": "missed, with an error in a change of substrate of 0.80 eV, against a bar of 0.40 and 1.71 for predicting no change", "least_change_taken_as_resolved": "0.8 eV"}}, "failed": {"a barrier's change between two metals on one substrate": "an error of 0.44 eV, against a bar of 0.40 and 0.38 for predicting no change", "work of separation": "an error in a change of 1.04 J/m², against a bar of 0.45 and 0.54 for predicting no change"}}, "known_limit": "Against measurements of liquid metals on crystals with a gap, this method's works of separation did worse than predicting no change. They are those of ideal, clean faces, and can be many times the measured ones, above all on diamond, SiC and nitrides.", "warnings": ["Nothing tests how far the two crystals would react in time, or whether this interface could be grown. Other faces, endings or oxygen contents can give very different values."], "substrate": {"formula": "ZnS", "space_group": "P6_3mc", "lattice_lengths_A": [3.796, 3.796, 12.425], "face": "(10-10)", "cells_in_the_ending": 1, "outer_planes_before_relaxing": "ZnS, Zn₂S₂ at 1.1 Å, ZnS at 2.2 Å", "on_the_relaxed_bare_face": "each element's outermost atom lies at a depth of 0.0 Å for S and 0.7 Å for Zn", "hse06_gap_eV": 3.44, "r2scan_rvv10_gap_without_spin_orbit_coupling_eV": 2.73, "spin_orbit_coupling_included": true, "bare_ionisation_energy_eV": 6.83, "bare_electron_affinity_eV": 3.39}, "film": {"formula": "MoB2", "space_group": "R-3m", "lattice_lengths_A": [3.009, 3.009, 20.905], "face": "(10-14)", "cells_in_the_ending": 1, "outer_planes_before_relaxing": "MoB₂, MoB₂ at 1.0 Å, MoB₂ at 2.4 Å", "on_the_relaxed_bare_face": "each element's outermost atom lies at a depth of 0.0 Å for B and 0.1 Å for Mo", "note": "The lattice lengths are the unstrained crystal's, and the bare levels the strained film's.", "bare_work_function_eV": 4.79}, "fit": "4 cells of MoB₂(10-14) on 2 of ZnS(10-10), with [20-2-1] along [1-210], in 94.3 Å² and 216 atoms; the film is strained by +3.2% and −2.5% in the plane and +0.1% along its normal", "values": {"electron_barrier_eV": 1.51, "hole_barrier_eV": 1.93, "work_of_separation_J_per_m2": 1.15, "shortest_distance_across_A": 1.92, "interface_dipole_eV": -0.11}, "standard_errors": {}, "definitions": {"electron_barrier_eV": "The substrate's conduction edge less the Fermi level.", "hole_barrier_eV": "The Fermi level less the substrate's valence edge.", "work_of_separation_J_per_m2": "The energy to part the interface into two relaxed slabs, with the film still strained.", "shortest_distance_across_A": "The shortest distance between an atom of the substrate and one of the film.", "interface_dipole_eV": "How far joining raises the film's levels against the substrate's, from where a common vacuum level puts them."}, "search": ["the learned potential PET-MAD, with D3's dispersion, relaxed 32 placings, and has a work of separation of 1.23 J/m² for this one", "ZnS ends, before relaxing and in one cell of its face, in ZnS, Zn₂S₂ at 1.1 Å, ZnS at 2.2 Å", "MoB₂ ends, before relaxing and in one cell of its face, in MoB₂, MoB₂ at 1.0 Å, MoB₂ at 2.4 Å", "this ZnS is the 4H polytype, with four planes of anions to a repeat"], "other_endings": [], "bonding": "shortest distance across 1.92 Å (B–S, the film's atom first); contacts within 1.17 times their covalent radii and 0.7 Å of both atoms' shortest: B–S 2.1 per nm² at 1.92–2.03 Å, B–Zn 4.2 per nm² at 2.14–2.38 Å, Mo–S 3.2 per nm² at 2.53–2.75 Å, Mo–Zn 6.4 per nm² at 2.74–3.22 Å", "structure": {"cell_A": [[7.592, 0.0, 0.0], [0.0, 12.425, 0.0], [0.0, 0.0, 44.8]], "symbols": "Zn S Zn Zn S S Zn S Zn S Zn Zn S S Zn S Zn S Zn Zn S S Zn S Zn S Zn Zn S S Zn S Zn S Zn Zn S S Zn S Zn S Zn Zn S S Zn S Zn S Zn Zn S S Zn S Zn S Zn Zn S S Zn S Zn S Zn Zn S S Zn S Zn S Zn Zn S S Zn S Zn S Zn Zn S S Zn S Zn S Zn Zn S S Zn S B Mo B B Mo B B Mo B B Mo B B Mo B B Mo B B Mo B B Mo B B Mo B B Mo B B Mo B B Mo B B Mo B B Mo B B Mo B B Mo B B Mo B B Mo B B Mo B B Mo B B Mo B B Mo B B Mo B B Mo B B Mo B B Mo B B Mo B B Mo B B Mo B B Mo B B Mo B B Mo B B Mo B B Mo B B Mo B B Mo B B Mo B B Mo B B Mo B B Mo B", "substrate_atoms": 96, "positions_from_the_learned_potential_A": [[7.59, 2.66, 7.89], [7.59, 0.62, 7.21], [1.89, 12.23, 8.27], [1.89, 6.01, 9.01], [1.9, 9.95, 8.34], [1.9, 3.84, 8.43], [3.79, 9.54, 9.48], [3.79, 7.03, 9.59], [1.9, 2.98, 10.72], [1.9, 0.69, 10.58], [7.59, 12.41, 11.74], [0.0, 6.2, 11.8], [7.59, 10.08, 11.76], [7.59, 3.87, 11.73], [1.9, 9.32, 12.84], [1.9, 6.99, 12.84], [0.0, 3.11, 13.94], [0.0, 0.78, 13.94], [1.9, 12.42, 15.03], [1.9, 6.21, 15.03], [1.9, 10.1, 15.03], [1.9, 3.89, 15.03], [3.8, 9.32, 16.13], [3.8, 6.99, 16.13], [1.9, 3.11, 17.22], [1.9, 0.78, 17.22], [0.0, 12.42, 18.32], [0.0, 6.21, 18.32], [0.0, 10.1, 18.32], [0.0, 3.89, 18.32], [1.9, 9.32, 19.42], [1.9, 6.99, 19.42], [0.0, 3.11, 20.51], [0.0, 0.78, 20.51], [1.9, 0.08, 21.7], [1.9, 6.16, 21.56], [1.89, 10.16, 21.53], [1.88, 3.85, 21.67], [3.78, 9.34, 22.52], [3.8, 7.0, 22.6], [1.89, 3.07, 23.9], [2.0, 0.77, 23.96], [0.11, 0.22, 25.18], [0.26, 6.03, 24.72], [0.1, 10.27, 24.69], [7.52, 3.81, 25.08], [2.01, 9.43, 25.89], [2.07, 6.97, 25.9], [3.8, 2.66, 7.89], [3.79, 0.62, 7.21], [5.69, 12.23, 8.27], [5.69, 6.01, 9.01], [5.69, 9.95, 8.34], [5.69, 3.84, 8.43], [7.59, 9.54, 9.48], [7.59, 7.03, 9.59], [5.69, 2.98, 10.72], [5.69, 0.69, 10.58], [3.79, 12.41, 11.74], [3.8, 6.2, 11.8], [3.8, 10.08, 11.76], [3.8, 3.87, 11.73], [5.69, 9.32, 12.84], [5.69, 6.99, 12.84], [3.8, 3.11, 13.94], [3.8, 0.78, 13.94], [5.69, 12.42, 15.03], [5.69, 6.21, 15.03], [5.69, 10.1, 15.03], [5.69, 3.89, 15.03], [7.59, 9.32, 16.13], [7.59, 6.99, 16.13], [5.69, 3.11, 17.22], [5.69, 0.78, 17.22], [3.8, 12.42, 18.32], [3.8, 6.21, 18.32], [3.8, 10.1, 18.32], [3.8, 3.89, 18.32], [5.69, 9.32, 19.42], [5.69, 6.99, 19.42], [3.8, 3.11, 20.51], [3.8, 0.78, 20.51], [5.7, 0.07, 21.69], [5.72, 6.17, 21.57], [5.7, 10.14, 21.55], [5.69, 3.87, 21.65], [0.01, 9.36, 22.56], [0.02, 7.01, 22.68], [5.61, 3.08, 23.86], [5.75, 0.78, 23.91], [3.91, 0.12, 25.35], [3.76, 5.96, 24.62], [3.75, 10.21, 24.62], [3.74, 3.77, 25.02], [5.7, 9.6, 25.51], [5.73, 6.72, 25.79], [4.34, 11.23, 37.42], [6.01, 9.67, 37.53], [0.1, 11.22, 37.59], [0.6, 9.67, 37.05], [2.22, 8.12, 36.63], [3.93, 9.67, 36.77], [5.32, 9.67, 35.37], [7.05, 11.23, 35.33], [1.22, 9.67, 35.28], [1.56, 8.12, 34.47], [3.34, 9.67, 34.36], [5.1, 8.12, 34.31], [6.44, 11.24, 33.06], [0.61, 9.68, 33.0], [2.37, 11.23, 32.93], [2.72, 9.68, 32.14], [4.49, 8.12, 32.06], [6.24, 9.68, 32.01], [7.58, 9.69, 30.76], [1.75, 11.25, 30.69], [3.53, 9.68, 30.61], [3.86, 8.12, 29.81], [5.63, 9.68, 29.75], [7.36, 8.12, 29.74], [1.14, 11.26, 28.35], [2.83, 9.69, 28.46], [4.53, 11.22, 28.09], [4.97, 9.67, 27.52], [6.72, 8.15, 27.58], [0.82, 9.67, 27.67], [4.34, 8.12, 37.42], [6.01, 6.57, 37.53], [0.1, 8.12, 37.59], [0.6, 6.56, 37.05], [2.22, 5.01, 36.63], [3.93, 6.57, 36.77], [5.32, 6.57, 35.37], [7.05, 8.12, 35.33], [1.22, 6.57, 35.28], [1.56, 5.01, 34.47], [3.34, 6.57, 34.36], [5.1, 5.01, 34.31], [6.44, 8.13, 33.06], [0.61, 6.57, 33.0], [2.37, 8.12, 32.93], [2.72, 6.56, 32.14], [4.49, 5.01, 32.04], [6.24, 6.57, 32.0], [7.58, 6.56, 30.75], [1.76, 8.11, 30.7], [3.53, 6.56, 30.59], [3.87, 5.02, 29.76], [5.64, 6.57, 29.74], [7.37, 5.02, 29.66], [1.1, 8.12, 28.48], [2.87, 6.58, 28.37], [4.54, 8.14, 28.17], [4.95, 6.58, 27.51], [6.72, 4.94, 27.39], [0.84, 6.59, 27.49], [4.34, 5.01, 37.42], [6.01, 3.46, 37.53], [0.1, 5.01, 37.59], [0.6, 3.46, 37.05], [2.22, 1.91, 36.63], [3.93, 3.46, 36.77], [5.32, 3.46, 35.37], [7.05, 5.01, 35.33], [1.22, 3.46, 35.28], [1.56, 1.91, 34.47], [3.34, 3.46, 34.36], [5.1, 1.91, 34.31], [6.44, 5.02, 33.06], [0.61, 3.47, 33.0], [2.37, 5.01, 32.93], [2.71, 3.46, 32.12], [4.49, 1.91, 32.04], [6.25, 3.46, 31.99], [7.59, 3.46, 30.73], [1.75, 5.03, 30.67], [3.52, 3.46, 30.56], [3.87, 1.91, 29.76], [5.64, 3.48, 29.72], [7.36, 1.9, 29.65], [1.15, 5.03, 28.34], [2.88, 3.46, 28.39], [4.58, 4.99, 28.12], [5.01, 3.45, 27.46], [6.7, 1.89, 27.49], [0.77, 3.45, 27.73], [4.34, 1.91, 37.42], [6.01, 0.35, 37.53], [0.1, 1.91, 37.59], [0.6, 0.35, 37.05], [2.22, 11.22, 36.63], [3.93, 0.35, 36.77], [5.32, 0.35, 35.37], [7.05, 1.91, 35.33], [1.22, 0.35, 35.28], [1.56, 11.23, 34.47], [3.34, 0.35, 34.36], [5.1, 11.23, 34.31], [6.44, 1.92, 33.06], [0.61, 0.36, 33.0], [2.37, 1.91, 32.93], [2.72, 0.36, 32.13], [4.49, 11.24, 32.06], [6.24, 0.36, 31.99], [7.58, 0.36, 30.73], [1.75, 1.9, 30.67], [3.52, 0.36, 30.57], [3.86, 11.24, 29.79], [5.63, 0.36, 29.69], [7.36, 11.24, 29.68], [1.16, 1.88, 28.3], [2.87, 0.36, 28.38], [4.53, 1.91, 28.04], [4.91, 0.34, 27.36], [6.72, 11.25, 27.52], [0.82, 0.35, 27.46]], "relaxed_positions_A": [[7.59, 2.66, 7.89], [7.59, 0.62, 7.21], [1.89, 12.23, 8.27], [1.89, 6.01, 9.01], [1.9, 9.95, 8.34], [1.9, 3.84, 8.43], [3.79, 9.54, 9.48], [3.79, 7.03, 9.59], [1.9, 2.98, 10.72], [1.9, 0.69, 10.58], [7.59, 12.41, 11.74], [0.0, 6.2, 11.8], [7.59, 10.08, 11.76], [7.59, 3.87, 11.73], [1.9, 9.32, 12.84], [1.9, 6.99, 12.84], [0.0, 3.11, 13.94], [0.0, 0.78, 13.94], [1.9, 12.42, 15.03], [1.9, 6.21, 15.03], [1.9, 10.1, 15.03], [1.9, 3.89, 15.03], [3.8, 9.32, 16.13], [3.8, 6.99, 16.13], [1.9, 3.11, 17.22], [1.9, 0.78, 17.22], [0.0, 12.42, 18.32], [0.0, 6.21, 18.32], [0.0, 10.1, 18.32], [0.0, 3.89, 18.32], [1.9, 9.32, 19.42], [1.9, 6.99, 19.42], [0.0, 3.11, 20.51], [0.0, 0.78, 20.51], [1.9, 0.08, 21.7], [1.9, 6.16, 21.56], [1.9, 10.16, 21.52], [1.88, 3.85, 21.66], [3.79, 9.34, 22.54], [3.79, 7.0, 22.64], [1.91, 3.07, 23.9], [1.96, 0.78, 23.94], [0.11, 0.16, 25.24], [0.26, 6.02, 24.65], [0.12, 10.2, 24.67], [7.54, 3.82, 25.06], [2.02, 9.41, 25.89], [1.99, 6.95, 25.92], [3.8, 2.66, 7.89], [3.79, 0.62, 7.21], [5.69, 12.23, 8.27], [5.69, 6.01, 9.01], [5.69, 9.95, 8.34], [5.69, 3.84, 8.43], [7.59, 9.54, 9.48], [7.59, 7.03, 9.59], [5.69, 2.98, 10.72], [5.69, 0.69, 10.58], [3.79, 12.41, 11.74], [3.8, 6.2, 11.8], [3.8, 10.08, 11.76], [3.8, 3.87, 11.73], [5.69, 9.32, 12.84], [5.69, 6.99, 12.84], [3.8, 3.11, 13.94], [3.8, 0.78, 13.94], [5.69, 12.42, 15.03], [5.69, 6.21, 15.03], [5.69, 10.1, 15.03], [5.69, 3.89, 15.03], [7.59, 9.32, 16.13], [7.59, 6.99, 16.13], [5.69, 3.11, 17.22], [5.69, 0.78, 17.22], [3.8, 12.42, 18.32], [3.8, 6.21, 18.32], [3.8, 10.1, 18.32], [3.8, 3.89, 18.32], [5.69, 9.32, 19.42], [5.69, 6.99, 19.42], [3.8, 3.11, 20.51], [3.8, 0.78, 20.51], [5.7, 0.07, 21.71], [5.69, 6.17, 21.58], [5.7, 10.15, 21.55], [5.7, 3.87, 21.63], [0.02, 9.37, 22.54], [0.01, 7.02, 22.63], [5.65, 3.07, 23.83], [5.74, 0.76, 23.95], [3.82, 0.16, 25.36], [3.74, 5.97, 24.68], [3.75, 10.22, 24.63], [3.8, 3.77, 24.98], [5.71, 9.63, 25.55], [5.74, 6.74, 25.77], [4.34, 11.23, 37.48], [6.02, 9.68, 37.58], [0.11, 11.23, 37.65], [0.6, 9.68, 37.1], [2.23, 8.12, 36.68], [3.93, 9.68, 36.82], [5.32, 9.68, 35.42], [7.05, 11.23, 35.38], [1.22, 9.68, 35.33], [1.57, 8.13, 34.53], [3.34, 9.68, 34.42], [5.1, 8.13, 34.37], [6.44, 11.24, 33.11], [0.61, 9.68, 33.05], [2.38, 11.23, 32.98], [2.73, 9.68, 32.2], [4.5, 8.12, 32.09], [6.25, 9.69, 32.06], [7.57, 9.69, 30.79], [1.75, 11.24, 30.73], [3.52, 9.69, 30.66], [3.86, 8.12, 29.84], [5.61, 9.67, 29.78], [7.36, 8.13, 29.78], [1.13, 11.25, 28.41], [2.85, 9.7, 28.5], [4.52, 11.23, 28.11], [4.96, 9.68, 27.55], [6.71, 8.16, 27.63], [0.83, 9.67, 27.69], [4.34, 8.13, 37.48], [6.02, 6.57, 37.58], [0.11, 8.12, 37.65], [0.6, 6.57, 37.1], [2.23, 5.02, 36.68], [3.93, 6.57, 36.82], [5.32, 6.57, 35.42], [7.05, 8.13, 35.38], [1.22, 6.57, 35.33], [1.57, 5.02, 34.53], [3.34, 6.57, 34.42], [5.1, 5.02, 34.37], [6.44, 8.14, 33.11], [0.61, 6.58, 33.05], [2.38, 8.13, 32.98], [2.73, 6.57, 32.19], [4.5, 5.02, 32.08], [6.25, 6.57, 32.05], [7.58, 6.57, 30.77], [1.76, 8.12, 30.75], [3.53, 6.57, 30.64], [3.87, 5.03, 29.81], [5.63, 6.57, 29.76], [7.36, 5.02, 29.7], [1.09, 8.12, 28.51], [2.89, 6.58, 28.42], [4.53, 8.15, 28.19], [4.95, 6.58, 27.51], [6.71, 4.92, 27.45], [0.84, 6.6, 27.55], [4.34, 5.02, 37.48], [6.02, 3.47, 37.58], [0.11, 5.02, 37.65], [0.6, 3.46, 37.1], [2.23, 1.91, 36.68], [3.93, 3.47, 36.82], [5.32, 3.47, 35.42], [7.05, 5.02, 35.38], [1.22, 3.47, 35.33], [1.57, 1.91, 34.53], [3.34, 3.47, 34.42], [5.1, 1.91, 34.37], [6.44, 5.03, 33.11], [0.61, 3.47, 33.05], [2.38, 5.02, 32.98], [2.73, 3.47, 32.18], [4.49, 1.92, 32.08], [6.25, 3.47, 32.03], [7.57, 3.47, 30.76], [1.75, 5.03, 30.72], [3.51, 3.47, 30.61], [3.87, 1.91, 29.8], [5.62, 3.49, 29.76], [7.37, 1.9, 29.71], [1.13, 5.03, 28.37], [2.89, 3.46, 28.48], [4.55, 4.98, 28.11], [4.96, 3.45, 27.44], [6.68, 1.87, 27.58], [0.74, 3.44, 27.78], [4.34, 1.91, 37.48], [6.02, 0.36, 37.58], [0.11, 1.91, 37.65], [0.6, 0.36, 37.1], [2.23, 11.23, 36.68], [3.93, 0.36, 36.82], [5.32, 0.36, 35.42], [7.05, 1.91, 35.38], [1.22, 0.36, 35.33], [1.57, 11.23, 34.53], [3.34, 0.36, 34.42], [5.1, 11.23, 34.37], [6.44, 1.92, 33.11], [0.61, 0.37, 33.05], [2.38, 1.91, 32.98], [2.72, 0.36, 32.18], [4.49, 11.24, 32.09], [6.25, 0.37, 32.04], [7.56, 0.37, 30.77], [1.75, 1.91, 30.73], [3.51, 0.37, 30.61], [3.86, 11.25, 29.83], [5.62, 0.36, 29.75], [7.36, 11.25, 29.73], [1.15, 1.87, 28.33], [2.9, 0.35, 28.42], [4.5, 1.93, 28.04], [4.9, 0.35, 27.37], [6.7, 11.28, 27.59], [0.78, 0.34, 27.51]], "largest_force_eV_per_A": 0.034}, "run_times": ["structure search with the learned potential PET-MAD and D3 (216 atoms): 574 s on 16 vCPUs (AMD EPYC).", "r²SCAN+rVV10 potentials and edges of a bulk crystal in our DFT code (8 atoms): 7 s on 16 vCPUs (AMD EPYC).", "HSE06 band edges of a bulk crystal in our DFT code (8 atoms): 20 s on 16 vCPUs (Intel Xeon).", "r²SCAN+rVV10 relaxation of a slab in our DFT code, 3 runs (96 to 216 atoms): 59 to 567 s each on 16 vCPUs (AMD EPYC, Intel Xeon).", "r²SCAN+rVV10 single point of a slab in our DFT code (216 atoms): 247 s on 60 vCPUs (AMD EPYC).", "r²SCAN+rVV10 single point of a slab in our DFT code, 2 runs (96 to 120 atoms): 65 to 82 s each on 16 vCPUs (AMD EPYC)."]}